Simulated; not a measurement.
{"formula": "Tl3CmBr6", "space_group": "P2_1/c", "property": "Bader charges", "method": {"name": "r²SCAN+rVV10, with Bader's analysis of the density", "program": "our DFT code", "known_error": "In our tests on over 100 crystals, our DFT code's and VASP's mean charges of an element differed by 0.01 e in the median, and by about 0.3 e at most, in perchlorates, where our DFT code's match a calculation with all the electrons."}, "notes": ["A Bader charge is not an oxidation state: in a salt it's usually smaller, and in an alloy it also counts how the atoms share the space.", "Our own script averages the atoms' charges, and gives any maximum of the density on a bond between two like atoms of a non-metal or metalloid to those atoms.", "The values leave out spin–orbit coupling.", "The remaining notes are on the crystal's structure and ground state.", "Nearly all the compounds of Cm from which the hull is built are copies of like elements' compounds, so a missing competing phase is likelier than usual.", "Without spin–orbit coupling, the gap in r²SCAN+rVV10 of a halide of Tl or Pb is typically about 10% too narrow.", "With spin–orbit coupling a gap in r²SCAN+rVV10 is usually too narrow, so it needn't be nearer the real one than the gap without.", "r²SCAN+rVV10 can choose the wrong magnetic order, or give one to a crystal that really has none."], "caution": "The crystal's structure or ground state is in some doubt; see the notes after the results.", "structure": {"cell": {"a": 7.452, "b": 8.62, "c": 12.658, "beta": 120.33}, "sites": [["Tl", "2a", 0, 0, 0], ["Tl", "4e", 0.1932, 0.1004, 0.7422], ["Cm", "2d", 0.5, 0, 0.5], ["Br", "4e", 0.1286, 0.1596, 0.4491], ["Br", "4e", 0.2797, 0.713, 0.4228], ["Br", "4e", 0.4194, 0.0635, 0.2588]], "relaxed_in": "r²SCAN+rVV10", "starting_structure": "a guess, made by putting other elements into another crystal's structure, with its cell estimated from like compounds, by learned potentials and a fit to DFT's volumes"}, "values": {"mean_charges_e": {"Tl": 0.7, "Cm": 1.93, "Br": -0.67}, "mean_basin_volumes_Å3": {"Tl": 32.0, "Cm": 20.0, "Br": 39.0}}, "ground_state": {"method": "r²SCAN+rVV10", "program": "our DFT code", "energy_above_hull_meV_per_atom": 43, "magnetic_order": "ferromagnetic", "kind_of_order_is_decided_in_this_method": false}, "notes_on_the_results": {"notes": ["The remaining notes are on the crystal's structure and ground state.", "The magnetic order is undecided, since the lowest states are too close to rank with confidence. The spins lie 7.5 Å or more apart and hardly couple, so they would be paramagnetic at all but the lowest temperatures."]}, "run_times": {"this_property": ["Our DFT code, r²SCAN+rVV10 single point with Bader charges (20 atoms, 60 k-points, spin-polarised): 66 s on 16 vCPUs (Intel Xeon)."]}}